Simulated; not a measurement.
{"formula": "SrHfSi3O9", "space_group": "P-6c2", "property": "Raman spectrum", "method": {"name": "harmonic modes at Γ, from force constants, Born charges and Raman tensors by perturbation theory in r²SCAN, with Placzek's formula for a powder's areas at 532 nm and 300 K, off resonance", "program": "The DFT code, with our own scripts for the modes, their symmetries and their areas", "known_error": "In our tests on 40 insulators, half of 110 measured Raman lines were met within 1.4%, and nine in ten within 7%; the line of largest area was the one that is measured strongest in 8 of 10 crystals (whose spectra we took from memory), and no efficiency was set against a measured one."}, "notes": ["Strongest means of largest area. Widths aren't calculated, and a narrow line may stand taller.", "Only a few kinds of bond are examined in naming a mode's motion, so it may also stretch others.", "Polar modes are given at their transverse frequencies, with only the Raman area that is scattered within about 15 cm⁻¹ of those. Their longitudinal and oblique waves scatter at other frequencies, and are left out of the lines, the total and the shares.", "Stability away from Γ wasn't calculated.", "The values leave out spin–orbit coupling.", "The remaining notes are on the crystal's structure and ground state.", "The gap in r²SCAN is typically 20 to 30% too narrow, by our tests."], "caution": "Some of these results are doubtful; see the notes after them.", "values": {"lines_allowed_by_symmetry": 34, "strongest_line_cm-1": 580, "strongest_line_percent_of_area": 13, "strongest_line_efficiency_1e-9_per_cm_per_sr": 13, "total_efficiency_1e-9_per_cm_per_sr": 100, "lines": [{"frequency_cm-1": 84, "symmetry": "E″", "area_percent_of_strongest": 6, "kinetic_energy_and_motion": "Sr 58%, Hf 32%"}, {"frequency_cm-1": 122, "symmetry": "E″", "area_percent_of_strongest": "<1", "kinetic_energy_and_motion": "O 39%, Sr 32%, Hf 26%"}, {"frequency_cm-1": 124, "symmetry": "E′", "area_percent_of_strongest": 6, "kinetic_energy_and_motion": "Sr 81%"}, {"frequency_cm-1": 147, "symmetry": "E″", "area_percent_of_strongest": "<1", "kinetic_energy_and_motion": "O 75%, Hf 16%"}, {"frequency_cm-1": 155, "symmetry": "E′", "area_percent_of_strongest": 21, "kinetic_energy_and_motion": "O 61%, Si 39%; shifts Si₃O₉ groups"}, {"frequency_cm-1": 164, "symmetry": "E″", "area_percent_of_strongest": 97, "kinetic_energy_and_motion": "O 66%, Hf 16%"}, {"frequency_cm-1": 196, "symmetry": "E″", "area_percent_of_strongest": 8, "kinetic_energy_and_motion": "O 92%; bends Si₃O₉ groups"}, {"frequency_cm-1": 202, "symmetry": "E′", "area_percent_of_strongest": 7, "kinetic_energy_and_motion": "Hf 49%, O 31%, Si 19%"}, {"frequency_cm-1": 221, "symmetry": "E″", "area_percent_of_strongest": 2, "kinetic_energy_and_motion": "O 86%; turns Si₃O₉ groups"}, {"frequency_cm-1": 264, "symmetry": "A1′", "area_percent_of_strongest": 86, "kinetic_energy_and_motion": "O 52%, Si 48%; turns Si₃O₉ groups"}, {"frequency_cm-1": 301, "symmetry": "E′", "area_percent_of_strongest": 2, "kinetic_energy_and_motion": "O 80%, Si 19%; bends Si₃O₉ groups"}, {"frequency_cm-1": 317, "symmetry": "E′", "area_percent_of_strongest": 3, "kinetic_energy_and_motion": "O 76%, Si 20%; bends Si₃O₉ groups"}, {"frequency_cm-1": 331, "symmetry": "A1′", "area_percent_of_strongest": 6, "kinetic_energy_and_motion": "O 83%, Si 17%; bends Si₃O₉ groups"}, {"frequency_cm-1": 367, "symmetry": "E″", "area_percent_of_strongest": 16, "kinetic_energy_and_motion": "O 85%; bends Si₃O₉ groups"}, {"frequency_cm-1": 372, "symmetry": "E′", "area_percent_of_strongest": 14, "kinetic_energy_and_motion": "O 88%; bends Si₃O₉ groups"}, {"frequency_cm-1": 389, "symmetry": "E′", "area_percent_of_strongest": 2, "kinetic_energy_and_motion": "O 89%; bends Si₃O₉ groups"}, {"frequency_cm-1": 391, "symmetry": "E″", "area_percent_of_strongest": 41, "kinetic_energy_and_motion": "O 94%; bends Si₃O₉ groups"}, {"frequency_cm-1": 449, "symmetry": "E′", "area_percent_of_strongest": 17, "kinetic_energy_and_motion": "O 70%, Si 27%; bends Si₃O₉ groups"}, {"frequency_cm-1": 453, "symmetry": "E′", "area_percent_of_strongest": 26, "kinetic_energy_and_motion": "O 70%, Si 28%; bends Si₃O₉ groups"}, {"frequency_cm-1": 502, "symmetry": "E″", "area_percent_of_strongest": "<1", "kinetic_energy_and_motion": "O 62%, Si 33%; bends Si₃O₉ groups"}, {"frequency_cm-1": 511, "symmetry": "E″", "area_percent_of_strongest": 29, "kinetic_energy_and_motion": "O 69%, Si 30%; bends Si₃O₉ groups"}, {"frequency_cm-1": 534, "symmetry": "A1′", "area_percent_of_strongest": 40, "kinetic_energy_and_motion": "O 80%, Si 20%; bends Si₃O₉ groups"}, {"frequency_cm-1": 580, "symmetry": "A1′", "area_percent_of_strongest": 100, "kinetic_energy_and_motion": "O 88%; bends Si₃O₉ groups"}, {"frequency_cm-1": 646, "symmetry": "A1′", "area_percent_of_strongest": 61, "kinetic_energy_and_motion": "Si 52%, O 48%; stretches Si–O symmetrically"}, {"frequency_cm-1": 764, "symmetry": "E′", "area_percent_of_strongest": 2, "kinetic_energy_and_motion": "Si 54%, O 46%; stretches Si–O"}, {"frequency_cm-1": 766, "symmetry": "E′", "area_percent_of_strongest": "<1", "kinetic_energy_and_motion": "Si 56%, O 44%; stretches Si–O"}, {"frequency_cm-1": 922, "symmetry": "E′", "area_percent_of_strongest": 3, "kinetic_energy_and_motion": "O 68%, Si 32%; stretches Si–O symmetrically"}, {"frequency_cm-1": 941, "symmetry": "E′", "area_percent_of_strongest": 17, "kinetic_energy_and_motion": "O 70%, Si 30%; stretches Si–O symmetrically"}, {"frequency_cm-1": 950, "symmetry": "E″", "area_percent_of_strongest": 32, "kinetic_energy_and_motion": "O 58%, Si 42%; stretches Si–O antisymmetrically"}, {"frequency_cm-1": 967, "symmetry": "E″", "area_percent_of_strongest": 76, "kinetic_energy_and_motion": "O 62%, Si 38%; stretches Si–O antisymmetrically"}, {"frequency_cm-1": 1004, "symmetry": "A1′", "area_percent_of_strongest": 5, "kinetic_energy_and_motion": "O 76%, Si 24%; stretches Si–O antisymmetrically"}, {"frequency_cm-1": 1039, "symmetry": "A1′", "area_percent_of_strongest": 36, "kinetic_energy_and_motion": "O 74%, Si 26%; stretches Si–O"}, {"frequency_cm-1": 1050, "symmetry": "E′", "area_percent_of_strongest": "<1", "kinetic_energy_and_motion": "O 84%, Si 16%; stretches Si–O"}, {"frequency_cm-1": 1052, "symmetry": "E′", "area_percent_of_strongest": "<1", "kinetic_energy_and_motion": "O 84%, Si 16%; stretches Si–O"}], "optical_modes_by_where_symmetry_allows_them": {"Raman": "7A1′ + 12E″", "infrared": "6A2″", "Raman and infrared": "15E′", "neither Raman nor infrared": "5A1″ + 9A2′"}, "mean_electronic_permittivity": 2.78}, "structure": {"cell": {"a": 6.622, "c": 10.036}, "sites": [["Sr", "2a", 0, 0, 0], ["Hf", "2c", "1/3", "2/3", 0], ["Si", "6k", 0.4333, 0.052, 0.25], ["O", "6k", 0.419, 0.2912, 0.25], ["O", "12l", 0.0877, 0.394, 0.1157]], "relaxed_in": "r²SCAN", "starting_structure": "a guess, made by putting other elements into another crystal's structure, and relaxing or resizing it with learned potentials"}, "ground_state": {"method": "r²SCAN", "program": "dft", "energy_above_hull_meV_per_atom": 2, "magnetic_order": "none"}, "notes_on_the_results": {"notes": ["The line at 164 cm⁻¹ is 97% as strong as the strongest, so a small error could make them change places.", "In the vibration at 580 cm⁻¹, with the largest move of an atom taken as 0.1 Å, the first-order changes of length include +0.01 to +0.03 Å for Si–O (1.61 to 1.63 Å long), +0.03 Å for Hf–O (2.08 Å long) and −0.02 Å for Sr–O (2.64 Å long).", "For the three strongest lines, the sites with at least 15% of the kinetic energy are: O1 (70%) and O2 (17%) in the A1′ line at 580 cm⁻¹; O2 (59%) and Hf (16%) in the E″ line at 164 cm⁻¹; Si (48%), O2 (35%) and O1 (17%) in the A1′ line at 264 cm⁻¹. An element's sites are numbered in the structure's order."]}, "run_times": {"this_property": ["r²SCAN DFPT Γ-point phonons, permittivity and Born charges with their ground state (28 atoms, 48 k-points, further k-points of its own for the field's response): 80 s on 16 vCPUs (AMD EPYC).", "r²SCAN DFPT Raman tensors and χ⁽²⁾ with their ground state (28 atoms, 18 k-points, further k-points of its own for the field's response): 56 s on 16 vCPUs (AMD EPYC).", "Together these used 36 vCPU-minutes."]}}